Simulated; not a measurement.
{"series": "Adsorption of the compounds MH4 on bare monoclinic ZrO₂(-111), beyond DFT", "what_changes": "the central atom M", "about": "These values are gathered from the members' own records, and the series may have further members that aren't given here. A pair of members is compared in the methods that have both. The methods disagree on it if two put it in opposite orders, each by more than any stated margin, and it's otherwise too close to tell if one is within that margin. Signs are counted likewise. A percentage is null where the mean size is within the margin. Agreement between methods doesn't show that they're right.", "quantities": [{"quantity": "adsorption energy, in eV", "methods_and_checks": ["Plane-wave PAW DFT, with one adsorbate in a periodic slab's cell. A learned potential proposed the poses, r²SCAN+rVV10 relaxed the best, and the other functionals took its lowest structure, which they relaxed again on metals and left as it was elsewhere, so another form may be lower in them. Each value is for the lowest structure found in which the adsorbate stays whole, counted from the clean slab and the free adsorbate, and is negative for binding. A member that reacted in every start, or in effect in its lowest structure, is missing. Reactions weren't searched for and no barrier was calculated, so a member with no remark on a lower product may be only metastable too. Members can also differ in their cell, as each one's coverage shows, and unlike surfaces in their slab's thickness and in how fully they're ended. The methods beyond DFT are single points on r²SCAN+rVV10's structures. The RPA takes the whole slab and PBEsol's orbitals, and rSE adds renormalised single excitations. A CCSD(T)-corrected value is RPA+rSE's on the slab, or failing that r²SCAN+rVV10's, plus CCSD(T)'s difference from it on a capped cluster."], "members": [{"member": "CH4", "note": "0.8 per nm²; H partly bonded to the surface's Zr at 2.64 Å; in RPA+rSE its class is unchecked against measurements", "RPA+rSE": -0.28, "RPA": -0.2, "r²SCAN+rVV10": -0.29, "rev-vdW-DF2": -0.22, "RPBE-D3": -0.22, "HSE06-D3": -0.31, "ωB97M-V": -0.3}, {"member": "SiH4", "note": "0.8 per nm²; Si bonded to the surface's O at 1.73 Å; the search also met a lower product of a reaction, at -0.81 eV in r²SCAN+rVV10; in r²SCAN+rVV10 its class is unchecked against measurements; in RPA+rSE its class is unchecked against measurements", "RPA+rSE": -0.63, "RPA": -0.44, "r²SCAN+rVV10": -0.7, "rev-vdW-DF2": -0.44, "RPBE-D3": -0.3, "HSE06-D3": -0.88, "ωB97M-V": -0.71}], "agreement": {"margin": 0.05, "all methods": {"on_each_member's_sign": {"agree": 2, "disagree": 0}, "on_each_pair's_order": {"agree": 1, "disagree": 0}}, "RPA against RPA+rSE": {"on_each_member's_sign": {"agree": 2, "disagree": 0}, "on_each_pair's_order": {"agree": 1, "disagree": 0}, "mean_difference": 0.135, "mean_absolute_difference_as_percent_of_the_mean_size": 29.7, "mean_absolute_difference_in_changes_between_members_as_percent_of_their_mean_size": 31.4}, "r²SCAN+rVV10 against RPA+rSE": {"on_each_member's_sign": {"agree": 2, "disagree": 0}, "on_each_pair's_order": {"agree": 1, "disagree": 0}, "mean_difference": -0.04, "mean_absolute_difference_as_percent_of_the_mean_size": 8.8, "mean_absolute_difference_in_changes_between_members_as_percent_of_their_mean_size": 17.1}, "rev-vdW-DF2 against RPA+rSE": {"on_each_member's_sign": {"agree": 2, "disagree": 0}, "on_each_pair's_order": {"agree": 1, "disagree": 0}, "mean_difference": 0.125, "mean_absolute_difference_as_percent_of_the_mean_size": 27.5, "mean_absolute_difference_in_changes_between_members_as_percent_of_their_mean_size": 37.1}, "RPBE-D3 against RPA+rSE": {"on_each_member's_sign": {"agree": 2, "disagree": 0}, "on_each_pair's_order": {"agree": 1, "disagree": 0}, "mean_difference": 0.195, "mean_absolute_difference_as_percent_of_the_mean_size": 42.9, "mean_absolute_difference_in_changes_between_members_as_percent_of_their_mean_size": 77.1}, "HSE06-D3 against RPA+rSE": {"on_each_member's_sign": {"agree": 2, "disagree": 0}, "on_each_pair's_order": {"agree": 1, "disagree": 0}, "mean_difference": -0.14, "mean_absolute_difference_as_percent_of_the_mean_size": 30.8, "mean_absolute_difference_in_changes_between_members_as_percent_of_their_mean_size": 62.9}, "ωB97M-V against RPA+rSE": {"on_each_member's_sign": {"agree": 2, "disagree": 0}, "on_each_pair's_order": {"agree": 1, "disagree": 0}, "mean_difference": -0.05, "mean_absolute_difference_as_percent_of_the_mean_size": 11.0, "mean_absolute_difference_in_changes_between_members_as_percent_of_their_mean_size": 17.1}}}]}